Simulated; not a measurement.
{"material": "P-3m1 TiSe₂(0001) on R-3m LaSb₅O₁₂(10-11)", "family": "metals on semiconductors and insulators", "design": {"substrate": "LaSb5O12", "film": "TiSe2", "fit": 1}, "method": "One abrupt interface between two stoichiometric slabs in vacuum, at 0 K, with the film strained to the substrate. Indices are on the axes of each space group's standard setting. Each crystal was relaxed beforehand in r²SCAN+rVV10 in VASP. The learned potential PET-MAD ranked its faces and endings, and with D3 chose the arrangement, and but for magnetic metals and some other magnets set the film's thinning and inner displacements and each slab's far face, which DFT holds as they are. r²SCAN+rVV10 in our DFT code (PAW, 480 eV, dipole correction) relaxed up to 6 Å on each side of the interface, and the same atoms of each slab alone, for up to three pairs of endings. The values are those of the pair with the highest work of separation less the cost of its two cuts, which is the potential's less what the bare slabs gain in DFT. Band edges are those of the unstrained bulk crystals in HSE06, plus any spin–orbit shift from r²SCAN in VASP, lined up by the atoms' potentials in each slab's middle, and followed to the interface along any field there.", "check_against_measurements": {"summary": "The barriers were compared with published measurements on 249 pairs, whatever face was measured and with a pair's two barriers related by its measured gap, and were 0.45 eV off for electrons and 0.53 for holes (root mean square), with the largest misses on wide gaps. Their differences between two substrates under one metal beat predicting none, though for electrons only narrowly without the gaps of over 5 eV, but those between two metals on one substrate didn't: they were 0.44 eV off against 0.38, though 70% of those measured at 0.2 eV or more had the right sign. The works were compared with those of 62 pairs, mostly from liquid drops on ceramics or glass and then raised by 28% (the median by which the solid metals' calculated surface energies exceed their liquids' measured surface tensions), and were 0.76 J/m² too high on average, most of all on nitrides, SiC and diamond, and their differences were worse than predicting none (1.04 against 0.54 J/m²). The dipole is unchecked. Where two metals' barriers were calculated to differ by 0.65 eV or more, the measured difference was typically a third of that, so a ranking of metals is the calculation's, and may not hold in real contacts. The 25 electron barriers that were calculated at 0.6 eV or less, with 1.5 eV or more for holes, were 0.5 eV too low on average. About a fifth of the library was added after this comparison: most of its magnets, ordered alloys and semimetals, every crystal of over 24 atoms, and those with Pr, Nd or a noble gas. Eleven electron barriers with those metals, seven of them Cr's, were then 0.77 eV off, or 0.43 without Cr on BN, which was 2.2 eV too low. Three more were stopped unfinished.", "properties": {"electron barrier": {"bar": "missed, with an error in a change of substrate of 0.63 eV, against a bar of 0.40 and 1.31 for predicting no change", "least_change_taken_as_resolved": "0.65 eV"}, "hole barrier": {"bar": "missed, with an error in a change of substrate of 0.80 eV, against a bar of 0.40 and 1.71 for predicting no change", "least_change_taken_as_resolved": "0.8 eV"}}, "failed": {"a barrier's change between two metals on one substrate": "an error of 0.44 eV, against a bar of 0.40 and 0.38 for predicting no change", "work of separation": "an error in a change of 1.04 J/m², against a bar of 0.45 and 0.54 for predicting no change"}}, "known_limit": "Against measurements of liquid metals on crystals with a gap, this method's works of separation did worse than predicting no change. They are those of ideal, clean faces, and can be many times the measured ones, above all on diamond, SiC and nitrides.", "warnings": ["Nothing tests how far the two crystals would react in time, or whether this interface could be grown. Other faces, endings or oxygen contents can give very different values."], "caution": "Some of these results are doubtful; see the notes after them.", "substrate": {"formula": "LaSb5O12", "space_group": "R-3m", "lattice_lengths_A": [7.285, 7.285, 16.403], "face": "(10-11)", "cells_in_the_ending": 2, "outer_planes_before_relaxing": "SbO₂, Sb₂ at 1.2 Å, O₄ at 1.7 Å, O₆ at 2.4 Å", "on_the_relaxed_bare_face": "each element's outermost atom lies at a depth of 0.0 Å for O, 0.4 Å for Sb and 3.4 Å for La", "hse06_gap_eV": 4.7, "r2scan_rvv10_gap_without_spin_orbit_coupling_eV": 3.91, "spin_orbit_coupling_included": true, "bare_ionisation_energy_eV": 8.25, "bare_electron_affinity_eV": 3.54}, "film": {"formula": "TiSe2", "space_group": "P-3m1", "lattice_lengths_A": [3.546, 3.546, 6.074], "face": "(0001)", "cells_in_the_ending": 1, "outer_planes_before_relaxing": "Se, Ti at 1.5 Å", "on_the_relaxed_bare_face": "each element's outermost atom lies at a depth of 0.0 Å for Se and 1.5 Å for Ti", "note": "The lattice lengths are the unstrained crystal's, and the bare levels the strained film's.", "bare_work_function_eV": 5.47}, "fit": "8 cells of TiSe₂(0001) on 2 of LaSb₅O₁₂(10-11), with [11-20] along [01-1-1], in 85.4 Å² and 192 atoms; the film is strained by +2.7% and −4.6% in the plane and +1.6% along its normal", "values": {"electron_barrier_eV": 3.3, "hole_barrier_eV": 1.4, "work_of_separation_J_per_m2": 0.17, "shortest_distance_across_A": 1.74, "interface_dipole_eV": -1.37}, "standard_errors": {}, "definitions": {"electron_barrier_eV": "The substrate's conduction edge less the Fermi level.", "hole_barrier_eV": "The Fermi level less the substrate's valence edge.", "work_of_separation_J_per_m2": "The energy to part the interface into two relaxed slabs, with the film still strained.", "shortest_distance_across_A": "The shortest distance between an atom of the substrate and one of the film.", "interface_dipole_eV": "How far joining raises the film's levels against the substrate's, from where a common vacuum level puts them."}, "search": ["the learned potential PET-MAD, with D3's dispersion, relaxed 32 placings, and has a work of separation of 0.25 J/m² for this one", "LaSb₅O₁₂(10-11) is made neutral by a partly filled outer plane, and ends, before relaxing and in 2 cells of its face, in SbO₂, Sb₂ at 1.2 Å, O₄ at 1.7 Å, O₆ at 2.4 Å", "TiSe₂ ends, before relaxing and in one cell of its face, in Se, Ti at 1.5 Å"], "other_endings": [], "bonding": "shortest distance across 1.74 Å (Se–O, the film's atom first); contacts within 1.17 times their covalent radii and 0.7 Å of both atoms' shortest: Se–O 1.2 per nm² at 1.74 Å", "structure": {"cell_A": [[3.052, 6.187, 0.0], [-10.745, 6.187, 0.0], [0.0, 0.0, 50.4]], "symbols": "O O Sb Sb Sb O O O O O O O O O O La Sb Sb La Sb Sb O O O O O O O O O O Sb Sb O O Sb Sb O O Sb Sb O O O O O O O O O O La Sb Sb La Sb Sb O O O O O O O O O O Sb Sb O O Sb Sb O O Sb Sb O O O O O O O O O O La Sb Sb La Sb Sb O O O O O O O O O O Sb Sb O O Sb Sb O O Sb Sb O O O O O O O O O O La Sb Sb La Sb Sb O O O O O O O O O O Sb Sb Sb O O Se Ti Se Se Ti Se Se Ti Se Se Ti Se Se Ti Se Se Ti Se Se Ti Se Se Ti Se Se Ti Se Se Ti Se Se Ti Se Se Ti Se Se Ti Se Se Ti Se Se Ti Se Se Ti Se", "substrate_atoms": 144, "positions_from_the_learned_potential_A": [[-6.25, 8.6, 7.42], [-1.38, 7.83, 7.62], [-3.05, 6.87, 7.83], [-6.69, 8.94, 9.15], [-3.04, 2.37, 8.83], [-3.91, 7.93, 9.27], [-6.22, 10.93, 9.41], [-0.2, 1.46, 9.42], [-2.52, 5.58, 9.26], [-6.79, 7.07, 9.94], [-8.44, 9.48, 9.79], [0.08, 6.93, 9.93], [-4.41, 3.24, 9.98], [-6.66, 4.44, 10.15], [-0.03, 4.34, 10.06], [-4.62, 5.77, 10.97], [-3.05, 8.86, 10.82], [-8.07, 5.66, 10.79], [2.27, 5.8, 10.82], [0.63, 2.59, 10.71], [-1.2, 5.7, 10.81], [-9.28, 7.06, 11.39], [-2.44, 7.11, 11.5], [-6.28, 10.75, 11.94], [-4.79, 8.33, 11.65], [-2.47, 4.49, 11.72], [-0.92, 2.01, 11.86], [1.43, 3.59, 12.28], [-6.83, 5.94, 12.35], [-5.37, 3.6, 12.39], [0.02, 5.94, 12.35], [-6.15, 9.08, 12.93], [-2.31, 2.88, 12.91], [2.39, 5.78, 13.5], [-4.5, 5.78, 13.5], [-6.17, 4.74, 13.78], [0.73, 4.74, 13.78], [-4.78, 9.9, 14.06], [-0.93, 3.71, 14.06], [-10.04, 6.63, 14.66], [-3.14, 6.63, 14.66], [-6.93, 5.89, 15.2], [1.42, 3.56, 15.2], [-0.03, 5.89, 15.2], [-5.48, 3.56, 15.2], [-6.83, 11.22, 15.82], [-0.66, 1.29, 15.82], [-2.98, 5.03, 15.82], [-4.5, 7.47, 15.82], [-6.86, 8.6, 16.03], [-3.01, 2.42, 16.03], [-4.64, 9.98, 16.72], [-6.17, 6.89, 16.72], [-8.09, 9.98, 16.72], [-0.8, 3.79, 16.72], [0.73, 6.89, 16.72], [-4.24, 3.79, 16.72], [1.42, 5.17, 17.42], [-5.48, 5.17, 17.42], [-9.35, 8.75, 17.62], [-7.83, 6.3, 17.62], [-2.45, 8.75, 17.62], [-0.93, 6.3, 17.62], [-1.56, 1.7, 18.25], [-6.86, 10.22, 18.25], [-5.41, 7.89, 18.25], [-3.01, 4.03, 18.25], [-9.19, 7.15, 18.78], [-2.3, 7.15, 18.78], [-0.66, 3.88, 19.39], [-4.5, 10.07, 19.39], [-6.17, 9.03, 19.67], [-2.32, 2.85, 19.67], [-7.83, 8.0, 19.95], [-0.93, 8.0, 19.95], [0.71, 4.73, 20.55], [-6.19, 4.73, 20.55], [-6.93, 10.18, 21.09], [-1.63, 1.66, 21.09], [-3.08, 3.99, 21.09], [-5.48, 7.85, 21.09], [0.86, 3.13, 21.71], [-0.66, 5.57, 21.71], [-2.98, 9.32, 21.71], [-7.56, 5.57, 21.71], [-9.91, 6.71, 21.92], [-3.01, 6.71, 21.92], [-7.69, 8.08, 22.61], [-6.17, 11.18, 22.61], [-0.4, 1.9, 22.61], [-0.8, 8.08, 22.61], [-2.32, 4.99, 22.61], [-4.24, 8.08, 22.61], [-1.63, 3.27, 23.3], [-5.48, 9.46, 23.3], [1.39, 6.85, 23.51], [-7.83, 10.59, 23.51], [-5.5, 6.85, 23.51], [-3.98, 4.41, 23.51], [-1.56, 5.99, 24.13], [0.84, 2.13, 24.13], [-8.46, 5.99, 24.13], [-3.01, 8.32, 24.13], [1.55, 5.25, 24.67], [-5.35, 5.25, 24.67], [-0.66, 8.17, 25.28], [-7.56, 8.17, 25.28], [-9.22, 7.14, 25.56], [-2.32, 7.14, 25.56], [2.9, 6.11, 25.82], [-3.98, 6.08, 25.83], [-2.34, 2.8, 26.44], [-6.2, 9.04, 26.42], [0.79, 2.07, 27.03], [-1.67, 5.97, 27.04], [-3.12, 8.3, 26.93], [-8.47, 5.9, 26.88], [0.82, 7.37, 27.51], [-3.72, 3.64, 27.63], [-6.03, 7.41, 27.56], [-7.62, 9.88, 27.45], [0.74, 4.76, 27.86], [-6.05, 4.8, 27.81], [2.92, 6.11, 28.58], [-9.18, 9.28, 28.59], [-0.39, 6.18, 28.64], [-3.86, 6.15, 28.37], [-2.37, 9.24, 28.5], [-7.32, 6.19, 28.45], [-1.75, 7.53, 29.21], [-8.52, 7.51, 29.2], [-1.67, 4.92, 29.54], [-0.09, 2.43, 29.54], [-5.56, 11.12, 29.27], [-4.07, 8.64, 29.32], [-4.64, 4.07, 30.03], [0.92, 6.66, 29.97], [-8.28, 10.33, 29.91], [-6.04, 6.44, 29.98], [-1.8, 3.0, 30.29], [-5.52, 9.51, 30.38], [-5.56, 5.16, 31.41], [-0.96, 3.38, 32.22], [-7.22, 4.19, 31.55], [-4.85, 5.34, 42.98], [-6.55, 4.28, 41.45], [-4.78, 3.25, 39.92], [-4.93, 5.29, 37.01], [-6.67, 4.23, 35.52], [-4.92, 3.21, 33.9], [-2.93, 2.25, 42.98], [-1.57, 7.38, 41.45], [0.2, 6.34, 39.92], [-2.92, 2.26, 36.77], [-1.56, 7.31, 35.39], [0.11, 6.21, 33.82], [-3.33, 8.44, 42.98], [-5.02, 7.38, 41.45], [-3.25, 6.34, 39.92], [-3.36, 8.37, 36.99], [-5.1, 7.35, 35.53], [-3.36, 6.36, 33.86], [-1.4, 5.34, 42.98], [-3.1, 4.28, 41.45], [-1.33, 3.25, 39.92], [-1.49, 5.31, 36.9], [-3.29, 4.4, 35.35], [-1.46, 3.15, 33.89], [0.52, 2.25, 42.98], [-1.17, 1.19, 41.45], [-10.15, 6.34, 39.92], [0.38, 2.18, 36.94], [-1.18, 0.98, 35.31], [-10.19, 6.23, 33.84], [-8.3, 5.34, 42.98], [-6.94, 10.47, 41.45], [-5.18, 9.43, 39.92], [-8.42, 5.28, 37.01], [-7.02, 10.4, 35.45], [-5.27, 9.35, 33.99], [2.05, 5.34, 42.98], [0.35, 4.28, 41.45], [-8.63, 9.43, 39.92], [1.95, 5.28, 36.96], [0.31, 4.22, 35.42], [-8.72, 9.35, 33.89], [-6.78, 8.44, 42.98], [-8.47, 7.38, 41.45], [-6.7, 6.34, 39.92], [-6.9, 8.38, 37.02], [-8.57, 7.37, 35.48], [-6.82, 6.31, 34.01]], "relaxed_positions_A": [[-6.25, 8.6, 7.42], [-1.38, 7.83, 7.62], [-3.05, 6.87, 7.83], [-6.69, 8.94, 9.15], [-3.04, 2.37, 8.83], [-3.91, 7.93, 9.27], [-6.22, 10.93, 9.41], [-0.2, 1.46, 9.42], [-2.52, 5.58, 9.26], [-6.79, 7.07, 9.94], [-8.44, 9.48, 9.79], [0.08, 6.93, 9.93], [-4.41, 3.24, 9.98], [-6.66, 4.44, 10.15], [-0.03, 4.34, 10.06], [-4.62, 5.77, 10.97], [-3.05, 8.86, 10.82], [-8.07, 5.66, 10.79], [2.27, 5.8, 10.82], [0.63, 2.59, 10.71], [-1.2, 5.7, 10.81], [-9.28, 7.06, 11.39], [-2.44, 7.11, 11.5], [-6.28, 10.75, 11.94], [-4.79, 8.33, 11.65], [-2.47, 4.49, 11.72], [-0.92, 2.01, 11.86], [1.43, 3.59, 12.28], [-6.83, 5.94, 12.35], [-5.37, 3.6, 12.39], [0.02, 5.94, 12.35], [-6.15, 9.08, 12.93], [-2.31, 2.88, 12.91], [2.39, 5.78, 13.5], [-4.5, 5.78, 13.5], [-6.17, 4.74, 13.78], [0.73, 4.74, 13.78], [-4.78, 9.9, 14.06], [-0.93, 3.71, 14.06], [-10.04, 6.63, 14.66], [-3.14, 6.63, 14.66], [-6.93, 5.89, 15.2], [1.42, 3.56, 15.2], [-0.03, 5.89, 15.2], [-5.48, 3.56, 15.2], [-6.83, 11.22, 15.82], [-0.66, 1.29, 15.82], [-2.98, 5.03, 15.82], [-4.5, 7.47, 15.82], [-6.86, 8.6, 16.03], [-3.01, 2.42, 16.03], [-4.64, 9.98, 16.72], [-6.17, 6.89, 16.72], [-8.09, 9.98, 16.72], [-0.8, 3.79, 16.72], [0.73, 6.89, 16.72], [-4.24, 3.79, 16.72], [1.42, 5.17, 17.42], [-5.48, 5.17, 17.42], [-9.35, 8.75, 17.62], [-7.83, 6.3, 17.62], [-2.45, 8.75, 17.62], [-0.93, 6.3, 17.62], [-1.56, 1.7, 18.25], [-6.86, 10.22, 18.25], [-5.41, 7.89, 18.25], [-3.01, 4.03, 18.25], [-9.19, 7.15, 18.78], [-2.3, 7.15, 18.78], [-0.66, 3.88, 19.39], [-4.5, 10.07, 19.39], [-6.17, 9.03, 19.67], [-2.32, 2.85, 19.67], [-7.83, 8.0, 19.95], [-0.93, 8.0, 19.95], [0.71, 4.73, 20.55], [-6.19, 4.73, 20.55], [-6.93, 10.18, 21.09], [-1.63, 1.66, 21.09], [-3.08, 3.99, 21.09], [-5.48, 7.85, 21.09], [0.86, 3.13, 21.71], [-0.66, 5.57, 21.71], [-2.98, 9.32, 21.71], [-7.56, 5.57, 21.71], [-9.91, 6.71, 21.92], [-3.01, 6.71, 21.92], [-7.69, 8.08, 22.61], [-6.17, 11.18, 22.61], [-0.4, 1.9, 22.61], [-0.8, 8.08, 22.61], [-2.32, 4.99, 22.61], [-4.24, 8.08, 22.61], [-1.63, 3.27, 23.3], [-5.48, 9.46, 23.3], [1.39, 6.85, 23.51], [-7.83, 10.59, 23.51], [-5.5, 6.85, 23.51], [-3.98, 4.41, 23.51], [-1.56, 5.99, 24.13], [0.84, 2.13, 24.13], [-8.46, 5.99, 24.13], [-3.01, 8.32, 24.13], [1.55, 5.25, 24.67], [-5.35, 5.25, 24.67], [-0.66, 8.17, 25.28], [-7.56, 8.17, 25.28], [-9.22, 7.14, 25.56], [-2.32, 7.14, 25.56], [2.9, 6.12, 25.83], [-3.98, 6.08, 25.84], [-2.34, 2.81, 26.41], [-6.19, 9.03, 26.39], [0.81, 2.09, 27.03], [-1.65, 5.99, 27.04], [-3.09, 8.3, 26.94], [-8.47, 5.93, 26.91], [0.83, 7.41, 27.54], [-3.7, 3.64, 27.64], [-6.01, 7.42, 27.57], [-7.56, 9.87, 27.49], [0.77, 4.78, 27.85], [-6.05, 4.8, 27.85], [2.97, 6.13, 28.54], [-9.16, 9.3, 28.57], [-0.38, 6.19, 28.62], [-3.85, 6.16, 28.36], [-2.35, 9.24, 28.5], [-7.31, 6.21, 28.46], [-1.72, 7.53, 29.22], [-8.48, 7.55, 29.22], [-1.64, 4.91, 29.53], [-0.07, 2.45, 29.53], [-5.54, 11.16, 29.32], [-4.04, 8.65, 29.35], [-4.62, 4.05, 30.06], [0.92, 6.67, 29.99], [-8.31, 10.37, 29.92], [-6.03, 6.43, 30.01], [-1.8, 3.0, 30.22], [-5.5, 9.52, 30.37], [-5.56, 5.14, 31.41], [-0.99, 3.32, 32.18], [-7.21, 4.17, 31.57], [-4.83, 5.37, 43.07], [-6.53, 4.31, 41.53], [-4.76, 3.28, 40.0], [-4.96, 5.3, 37.01], [-6.7, 4.25, 35.5], [-4.92, 3.21, 33.9], [-2.91, 2.28, 43.07], [-1.55, 7.4, 41.53], [0.22, 6.37, 40.0], [-2.97, 2.25, 36.82], [-1.61, 7.33, 35.4], [0.09, 6.23, 33.83], [-3.31, 8.47, 43.07], [-5.0, 7.4, 41.53], [-3.23, 6.37, 40.0], [-3.41, 8.38, 37.0], [-5.12, 7.36, 35.5], [-3.38, 6.33, 33.88], [-1.38, 5.37, 43.07], [-3.08, 4.31, 41.53], [-1.31, 3.28, 40.0], [-1.51, 5.3, 36.9], [-3.32, 4.36, 35.41], [-1.43, 3.18, 33.87], [0.54, 2.28, 43.07], [-1.15, 1.22, 41.53], [-10.13, 6.37, 40.0], [0.36, 2.2, 36.94], [-1.21, 1.03, 35.37], [-10.22, 6.26, 33.86], [-8.28, 5.37, 43.07], [-6.92, 10.5, 41.53], [-5.16, 9.46, 40.0], [-8.43, 5.29, 37.01], [-7.05, 10.41, 35.45], [-5.29, 9.36, 33.97], [2.07, 5.37, 43.07], [0.37, 4.31, 41.53], [-8.61, 9.46, 40.0], [1.94, 5.29, 36.97], [0.3, 4.25, 35.42], [-8.72, 9.36, 33.88], [-6.76, 8.47, 43.07], [-8.45, 7.4, 41.53], [-6.68, 6.37, 40.0], [-6.92, 8.39, 37.02], [-8.58, 7.36, 35.48], [-6.84, 6.31, 33.99]], "largest_force_eV_per_A": 0.027}, "notes_on_the_results": {"warnings": ["Alone, the slab of LaSb₅O₁₂ has states deep in its gap, as a face that isn't fully reconstructed does. Its bare levels, the dipole and the work may therefore be far from a real surface's, and so may the line-up where the crystals hardly bond.", "TiSe₂ has few states at its Fermi level, which its faces, strain or doping can therefore move, and it's calculated without spin–orbit coupling.", "The joined cell has rearranged, moving an atom of O in LaSb₅O₁₂ by 1.3 Å, and another search could end elsewhere.", "Alone, the slab of LaSb₅O₁₂ has rearranged, moving an atom of O by 2.3 Å. Its bare levels are that slab's, and the work is measured against it."]}, "run_times": ["structure search with the learned potential PET-MAD and D3 (192 atoms): 578 s on 16 vCPUs (AMD EPYC).", "r²SCAN+rVV10 potentials and edges of a bulk crystal in our DFT code (18 atoms): 7 s on 16 vCPUs (AMD EPYC).", "HSE06 band edges of a bulk crystal in our DFT code (18 atoms): 17 s on 16 vCPUs (AMD EPYC).", "r²SCAN+rVV10 relaxation of a slab in our DFT code, 3 runs (48 to 192 atoms): 55 to 850 s each on 16 vCPUs (AMD EPYC).", "r²SCAN+rVV10 single point of a slab in our DFT code, 2 runs (144 to 192 atoms): 260 to 618 s each on 60 vCPUs (Intel Xeon).", "r²SCAN+rVV10 single point of a slab in our DFT code (48 atoms): 75 s on 16 vCPUs (AMD EPYC)."]}